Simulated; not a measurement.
{"series": "Selective deposition: Mo(MeCp)(CO)₂(NO) [dicarbonyl(methylcyclopentadienyl)(nitrosyl)molybdenum] on a layer of aniline on each surface", "what_changes": "the surface", "about": "These values are gathered from the members' own records, and the series may have further members that aren't given here. A pair of members is compared in the methods that have both. The methods disagree on it if two put it in opposite orders, each by more than any stated margin, and it's otherwise too close to tell if one is within that margin. Signs are counted likewise. A percentage is null where the mean size is within the margin. Agreement between methods doesn't show that they're right.", "quantities": [{"quantity": "the whole precursor's adsorption energy on the full layer, in eV", "methods_and_checks": ["Plane-wave PAW DFT on slabs in the DFT code. Learned potentials proposed the structures, r²SCAN+rVV10 converged them, and any other method is a single point on those. Energies have no zero-point terms. Each member has the fastest of its searched reactions, by transition-state theory at 250 °C and 10 Pa, so the sort can change along the series. A product can fall back until its by-product leaves, or until a further step uses it up, which is assumed to take a second. An H atom that splits off an arriving molecule on a metal is assumed not to return. The layer is one packing in a small periodic cell, on an ideal slab, and a missing molecule repeats in every cell. A real layer has a range of gaps, and boundaries and dirt, and can spread aside to make room. A co-reactant can also change it, as by hydrolysing a silane's remaining ligands. So these numbers don't say whether a real film grows. No barrier in a layer has been checked against a measurement. Forty cases on layers were searched again, from another seed and with twice the effort. In r²SCAN+rVV10, 76 bound states moved by 0.06 eV on average (5% of the binding), and three were lower by 0.2 to 0.9 eV. 126 reactions' tops moved by 0.15 eV (13% of their mean distance from the gas's level): 12 were lower by 0.2 to 1.3 eV, and 14 higher by 0.2 to 1.0. So the fastest rate at 250 °C moved over a hundredfold on 17 of 75 faces. Both searches share their potentials and their rules for sites, and can miss the same path. These are calculated steps on ideal slabs, and no forecast of whether or where a film grows, even where the methods agree. A rule that we built on such steps called 22 of 50 published cases of selective deposition rightly (44%), where always saying “no selectivity” gets 25."], "members": [{"member": "amorphous Al₂O₃ with 7.2 OH per nm²", "r²SCAN+rVV10": -0.59, "rev-vdW-DF2": -0.53, "optB88-vdW": -0.76, "HSE06-D3(BJ)": -0.64, "ωB97M-V": -0.67}, {"member": "bare Mo(110)", "r²SCAN+rVV10": -0.75, "rev-vdW-DF2": -0.62, "optB88-vdW": -0.85}, {"member": "bare TiN(100)", "r²SCAN+rVV10": -0.52, "rev-vdW-DF2": -0.43, "optB88-vdW": -0.62}, {"member": "bare W(110)", "r²SCAN+rVV10": -0.89, "rev-vdW-DF2": -0.75, "optB88-vdW": -0.98}], "agreement": {"margin": 0.1, "all methods": {"on_each_member's_sign": {"agree": 4, "disagree": 0}, "on_each_pair's_order": {"agree": 4, "disagree": 0, "too_close_to_tell": 2}}, "rev-vdW-DF2 against r²SCAN+rVV10": {"on_each_member's_sign": {"agree": 4, "disagree": 0}, "on_each_pair's_order": {"agree": 4, "disagree": 0, "too_close_to_tell": 2}, "mean_difference": 0.105, "mean_absolute_difference_as_percent_of_the_mean_size": 15.3, "mean_absolute_difference_in_changes_between_members_as_percent_of_their_mean_size": 22.0}, "optB88-vdW against r²SCAN+rVV10": {"on_each_member's_sign": {"agree": 4, "disagree": 0}, "on_each_pair's_order": {"agree": 4, "disagree": 0, "too_close_to_tell": 2}, "mean_difference": -0.115, "mean_absolute_difference_as_percent_of_the_mean_size": 16.7, "mean_absolute_difference_in_changes_between_members_as_percent_of_their_mean_size": 18.9}}}, {"quantity": "the energy of the fastest reaction's top on the full layer, from the reactants, in eV", "methods_and_checks": ["Plane-wave PAW DFT on slabs in the DFT code. Learned potentials proposed the structures, r²SCAN+rVV10 converged them, and any other method is a single point on those. Energies have no zero-point terms. Each member has the fastest of its searched reactions, by transition-state theory at 250 °C and 10 Pa, so the sort can change along the series. A product can fall back until its by-product leaves, or until a further step uses it up, which is assumed to take a second. An H atom that splits off an arriving molecule on a metal is assumed not to return. The layer is one packing in a small periodic cell, on an ideal slab, and a missing molecule repeats in every cell. A real layer has a range of gaps, and boundaries and dirt, and can spread aside to make room. A co-reactant can also change it, as by hydrolysing a silane's remaining ligands. So these numbers don't say whether a real film grows. No barrier in a layer has been checked against a measurement. Forty cases on layers were searched again, from another seed and with twice the effort. In r²SCAN+rVV10, 76 bound states moved by 0.06 eV on average (5% of the binding), and three were lower by 0.2 to 0.9 eV. 126 reactions' tops moved by 0.15 eV (13% of their mean distance from the gas's level): 12 were lower by 0.2 to 1.3 eV, and 14 higher by 0.2 to 1.0. So the fastest rate at 250 °C moved over a hundredfold on 17 of 75 faces. Both searches share their potentials and their rules for sites, and can miss the same path. These are calculated steps on ideal slabs, and no forecast of whether or where a film grows, even where the methods agree. A rule that we built on such steps called 22 of 50 published cases of selective deposition rightly (44%), where always saying “no selectivity” gets 25."], "members": [{"member": "amorphous Al₂O₃ with 7.2 OH per nm²", "note": "[C₆H₆N]* + Mo(MeCp)(CO)₂(NO) → [C₆H₆N]Mo(MeCp)(CO)(NO)* + CO, where the inhibitor's group is in square brackets. Its top is a constrained structure, and no saddle.", "r²SCAN+rVV10": 4.19, "rev-vdW-DF2": 4.41, "optB88-vdW": 4.06, "HSE06-D3(BJ)": 4.28, "ωB97M-V": 3.78}, {"member": "bare Mo(110)", "note": "Mo(MeCp)(CO)₂(NO) → O* + C₈H₇MoNO₂*. Somewhere on its path inhibitors have moved across the face, with no barrier calculated for that. Somewhere on its path other bonds changed too, or an inhibitor was pushed up.", "rev-vdW-DF2": 0.0, "optB88-vdW": -0.17}, {"member": "bare TiN(100)", "note": "Mo(MeCp)(CO)₂(NO) → O* + C₈H₇MoNO₂*. Its top is a constrained structure, and no saddle.", "r²SCAN+rVV10": 2.95, "rev-vdW-DF2": 3.57, "optB88-vdW": 3.01}, {"member": "bare W(110)", "note": "Mo(MeCp)(CO)₂(NO) → O* + C₈H₇MoNO₂*. Its top is a constrained structure, and no saddle. Its product has no bond to the surface, and may desorb.", "r²SCAN+rVV10": -1.0, "rev-vdW-DF2": -0.68, "optB88-vdW": -0.96}]}, {"quantity": "the whole precursor's adsorption energy on the layer with one molecule missing, in eV", "methods_and_checks": ["Plane-wave PAW DFT on slabs in the DFT code. Learned potentials proposed the structures, r²SCAN+rVV10 converged them, and any other method is a single point on those. Energies have no zero-point terms. Each member has the fastest of its searched reactions, by transition-state theory at 250 °C and 10 Pa, so the sort can change along the series. A product can fall back until its by-product leaves, or until a further step uses it up, which is assumed to take a second. An H atom that splits off an arriving molecule on a metal is assumed not to return. The layer is one packing in a small periodic cell, on an ideal slab, and a missing molecule repeats in every cell. A real layer has a range of gaps, and boundaries and dirt, and can spread aside to make room. A co-reactant can also change it, as by hydrolysing a silane's remaining ligands. So these numbers don't say whether a real film grows. No barrier in a layer has been checked against a measurement. Forty cases on layers were searched again, from another seed and with twice the effort. In r²SCAN+rVV10, 76 bound states moved by 0.06 eV on average (5% of the binding), and three were lower by 0.2 to 0.9 eV. 126 reactions' tops moved by 0.15 eV (13% of their mean distance from the gas's level): 12 were lower by 0.2 to 1.3 eV, and 14 higher by 0.2 to 1.0. So the fastest rate at 250 °C moved over a hundredfold on 17 of 75 faces. Both searches share their potentials and their rules for sites, and can miss the same path. These are calculated steps on ideal slabs, and no forecast of whether or where a film grows, even where the methods agree. A rule that we built on such steps called 22 of 50 published cases of selective deposition rightly (44%), where always saying “no selectivity” gets 25."], "members": [{"member": "amorphous Al₂O₃ with 7.2 OH per nm²", "r²SCAN+rVV10": -0.64, "rev-vdW-DF2": -0.54, "optB88-vdW": -0.83, "HSE06-D3(BJ)": -0.68, "ωB97M-V": -0.71}, {"member": "bare Mo(110)", "r²SCAN+rVV10": -6.34, "rev-vdW-DF2": -5.66, "optB88-vdW": -5.6}, {"member": "bare TiN(100)", "r²SCAN+rVV10": -0.74, "rev-vdW-DF2": -0.66, "optB88-vdW": -0.94}, {"member": "bare W(110)", "r²SCAN+rVV10": -1.2, "rev-vdW-DF2": -0.91, "optB88-vdW": -1.17}], "agreement": {"margin": 0.1, "all methods": {"on_each_member's_sign": {"agree": 4, "disagree": 0}, "on_each_pair's_order": {"agree": 5, "disagree": 0, "too_close_to_tell": 1}}, "rev-vdW-DF2 against r²SCAN+rVV10": {"on_each_member's_sign": {"agree": 4, "disagree": 0}, "on_each_pair's_order": {"agree": 5, "disagree": 0, "too_close_to_tell": 1}, "mean_difference": 0.287, "mean_absolute_difference_as_percent_of_the_mean_size": 12.9, "mean_absolute_difference_in_changes_between_members_as_percent_of_their_mean_size": 11.3}, "optB88-vdW against r²SCAN+rVV10": {"on_each_member's_sign": {"agree": 4, "disagree": 0}, "on_each_pair's_order": {"agree": 5, "disagree": 0, "too_close_to_tell": 1}, "mean_difference": 0.095, "mean_absolute_difference_as_percent_of_the_mean_size": 13.0, "mean_absolute_difference_in_changes_between_members_as_percent_of_their_mean_size": 17.3}}}, {"quantity": "the energy of the fastest reaction's top on the layer with one molecule missing, from the reactants, in eV", "methods_and_checks": ["Plane-wave PAW DFT on slabs in the DFT code. Learned potentials proposed the structures, r²SCAN+rVV10 converged them, and any other method is a single point on those. Energies have no zero-point terms. Each member has the fastest of its searched reactions, by transition-state theory at 250 °C and 10 Pa, so the sort can change along the series. A product can fall back until its by-product leaves, or until a further step uses it up, which is assumed to take a second. An H atom that splits off an arriving molecule on a metal is assumed not to return. The layer is one packing in a small periodic cell, on an ideal slab, and a missing molecule repeats in every cell. A real layer has a range of gaps, and boundaries and dirt, and can spread aside to make room. A co-reactant can also change it, as by hydrolysing a silane's remaining ligands. So these numbers don't say whether a real film grows. No barrier in a layer has been checked against a measurement. Forty cases on layers were searched again, from another seed and with twice the effort. In r²SCAN+rVV10, 76 bound states moved by 0.06 eV on average (5% of the binding), and three were lower by 0.2 to 0.9 eV. 126 reactions' tops moved by 0.15 eV (13% of their mean distance from the gas's level): 12 were lower by 0.2 to 1.3 eV, and 14 higher by 0.2 to 1.0. So the fastest rate at 250 °C moved over a hundredfold on 17 of 75 faces. Both searches share their potentials and their rules for sites, and can miss the same path. These are calculated steps on ideal slabs, and no forecast of whether or where a film grows, even where the methods agree. A rule that we built on such steps called 22 of 50 published cases of selective deposition rightly (44%), where always saying “no selectivity” gets 25."], "members": [{"member": "amorphous Al₂O₃ with 7.2 OH per nm²", "note": "[C₆H₆N]* + Mo(MeCp)(CO)₂(NO) → [C₆H₆N]Mo(MeCp)(CO)(NO)* + CO, where the inhibitor's group is in square brackets.", "r²SCAN+rVV10": 1.5, "rev-vdW-DF2": 1.79, "optB88-vdW": 1.37, "HSE06-D3(BJ)": 1.56, "ωB97M-V": 1.09}, {"member": "bare Mo(110)", "note": "Mo(MeCp)(CO)₂(NO) → O* + C₈H₇MoNO₂*.", "r²SCAN+rVV10": -6.26, "rev-vdW-DF2": -5.62, "optB88-vdW": -5.59}, {"member": "bare TiN(100)", "note": "Mo(MeCp)(CO)₂(NO) → O* + C₈H₇MoNO₂*, where the product has changes beyond this equation (1 C–N bond formed). Its top is a constrained structure, and no saddle. Somewhere on its path other bonds changed too, or an inhibitor was pushed up.", "rev-vdW-DF2": 0.01, "optB88-vdW": -0.39}, {"member": "bare W(110)", "note": "Mo(MeCp)(CO)₂(NO) → O* + C₈H₇MoNO₂*. It's taken to have no barrier, which DFT didn't test."}]}]}